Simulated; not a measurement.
{"series": "Paramagnetic pairs with C on a site of B in cubic BN, at the charge -1", "what_changes": "its partner (a small v is a vacancy)", "about": "These values are gathered from the members' own records, and the series may have further members that aren't given here. A pair of members is compared in the methods that have both. The methods disagree on it if two put it in opposite orders, each by more than any stated margin, and it's otherwise too close to tell if one is within that margin. Signs are counted likewise. A percentage is null where the mean size is within the margin. Agreement between methods doesn't show that they're right.", "quantities": [{"quantity": "the principal hyperfine coupling of ¹¹B, for the shell and along the axis where it's largest in HSE06, in MHz", "methods_and_checks": ["These are calculated by DFT in VASP, in HSE06, a dielectric-dependent PBE0, r²SCAN and PBEsol, all at HSE06's static structure, with no spin–orbit coupling. Even in the hybrids, a small isotropic part can be off by tens of per cent or more for that reason, as each record's tests on radicals show. Each cell has one k-point. For the same spin density a coupling goes as 1/S. Against measured couplings, HSE06's median error in size was 7% for nuclei other than transition-metal guests' own, which passed our check, and 39% for those, which missed it: d³ and d⁵ ions were too small, and the d⁷ and d⁸ ions of Co, Ni and Cu too large."], "members": [{"member": "Be_B, S = 1/2", "note": "never the lowest charge", "HSE06": 28.2, "DD-PBE0": 28.1, "r²SCAN": 30.0, "PBEsol": 23.4}, {"member": "C_B, S = 1/2", "note": "never the lowest charge", "HSE06": 31.2, "DD-PBE0": 31.6, "r²SCAN": 36.4, "PBEsol": 34.9}, {"member": "H_i, S = 1/2", "note": "never the lowest charge", "HSE06": 21.0, "DD-PBE0": 20.9, "r²SCAN": 22.6, "PBEsol": 15.6}, {"member": "Mg_B, S = 1/2", "note": "never the lowest charge", "HSE06": 30.8, "DD-PBE0": 30.6, "r²SCAN": 32.7, "PBEsol": 25.8}, {"member": "O_N, S = 1/2", "HSE06": 24.0, "DD-PBE0": 24.1, "r²SCAN": 26.8, "PBEsol": 23.5}, {"member": "v_B, S = 1/2", "HSE06": -22.6, "DD-PBE0": -21.9, "r²SCAN": -23.4, "PBEsol": -14.1}], "agreement": {"margin": 1.0, "all methods": {"on_each_member's_sign": {"agree": 6, "disagree": 0}, "on_each_pair's_order": {"agree": 13, "disagree": 0, "too_close_to_tell": 2}}, "DD-PBE0 against HSE06": {"on_each_member's_sign": {"agree": 6, "disagree": 0}, "on_each_pair's_order": {"agree": 14, "disagree": 0, "too_close_to_tell": 1}, "mean_difference": 0.133, "mean_absolute_difference_as_percent_of_the_mean_size": 1.0, "mean_absolute_difference_in_changes_between_members_as_percent_of_their_mean_size": 2.0}, "r²SCAN against HSE06": {"on_each_member's_sign": {"agree": 6, "disagree": 0}, "on_each_pair's_order": {"agree": 14, "disagree": 0, "too_close_to_tell": 1}, "mean_difference": 2.08, "mean_absolute_difference_as_percent_of_the_mean_size": 8.9, "mean_absolute_difference_in_changes_between_members_as_percent_of_their_mean_size": 11.1}, "PBEsol against HSE06": {"on_each_member's_sign": {"agree": 6, "disagree": 0}, "on_each_pair's_order": {"agree": 13, "disagree": 0, "too_close_to_tell": 2}, "mean_difference": -0.583, "mean_absolute_difference_as_percent_of_the_mean_size": 17.7, "mean_absolute_difference_in_changes_between_members_as_percent_of_their_mean_size": 33.0}}}, {"quantity": "the principal hyperfine coupling of ¹⁴N, for the shell and along the axis where it's largest in HSE06, in MHz", "methods_and_checks": ["These are calculated by DFT in VASP, in HSE06, a dielectric-dependent PBE0, r²SCAN and PBEsol, all at HSE06's static structure, with no spin–orbit coupling. Even in the hybrids, a small isotropic part can be off by tens of per cent or more for that reason, as each record's tests on radicals show. Each cell has one k-point. For the same spin density a coupling goes as 1/S. Against measured couplings, HSE06's median error in size was 7% for nuclei other than transition-metal guests' own, which passed our check, and 39% for those, which missed it: d³ and d⁵ ions were too small, and the d⁷ and d⁸ ions of Co, Ni and Cu too large."], "members": [{"member": "Be_B, S = 1/2", "note": "never the lowest charge", "HSE06": 94.5, "DD-PBE0": 93.8, "r²SCAN": 94.4, "PBEsol": 82.8}, {"member": "C_B, S = 1/2", "note": "never the lowest charge", "HSE06": 112.0, "DD-PBE0": 111.0, "r²SCAN": 114.0, "PBEsol": 97.2}, {"member": "H_i, S = 1/2", "note": "never the lowest charge", "HSE06": 110.0, "DD-PBE0": 109.0, "r²SCAN": 110.0, "PBEsol": 92.9}, {"member": "Mg_B, S = 1/2", "note": "never the lowest charge", "HSE06": 92.8, "DD-PBE0": 92.1, "r²SCAN": 93.0, "PBEsol": 82.3}, {"member": "O_N, S = 1/2", "HSE06": 41.0, "DD-PBE0": 40.8, "r²SCAN": 41.7, "PBEsol": 40.0}, {"member": "v_B, S = 1/2", "HSE06": 126.0, "DD-PBE0": 122.0, "r²SCAN": 129.0, "PBEsol": 83.0}], "agreement": {"margin": 1.0, "all methods": {"on_each_member's_sign": {"agree": 6, "disagree": 0}, "on_each_pair's_order": {"agree": 10, "disagree": 2, "too_close_to_tell": 3}}, "DD-PBE0 against HSE06": {"on_each_member's_sign": {"agree": 6, "disagree": 0}, "on_each_pair's_order": {"agree": 15, "disagree": 0}, "mean_difference": -1.27, "mean_absolute_difference_as_percent_of_the_mean_size": 1.3, "mean_absolute_difference_in_changes_between_members_as_percent_of_their_mean_size": 4.1}, "r²SCAN against HSE06": {"on_each_member's_sign": {"agree": 6, "disagree": 0}, "on_each_pair's_order": {"agree": 15, "disagree": 0}, "mean_difference": 0.967, "mean_absolute_difference_as_percent_of_the_mean_size": 1.0, "mean_absolute_difference_in_changes_between_members_as_percent_of_their_mean_size": 4.4}, "PBEsol against HSE06": {"on_each_member's_sign": {"agree": 6, "disagree": 0}, "on_each_pair's_order": {"agree": 10, "disagree": 2, "too_close_to_tell": 3}, "mean_difference": -16.3, "mean_absolute_difference_as_percent_of_the_mean_size": 17.0, "mean_absolute_difference_in_changes_between_members_as_percent_of_their_mean_size": 46.8}}}]}